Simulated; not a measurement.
{"series": "The (10-10) films of Re (hcp) with both faces ending in Re that, as cut, lies 0.80 Å above the next layer", "what_changes": "the thickness", "about": "These values are gathered from the members' own records, and the series may have further members that aren't given here. A pair of members is compared in the methods that have both. The methods disagree on it if two put it in opposite orders, each by more than any stated margin, and it's otherwise too close to tell if one is within that margin. Signs are counted likewise. A percentage is null where the mean size is within the margin. Agreement between methods doesn't show that they're right.", "quantities": [{"quantity": "the ballistic conductance per area along [1-210], in 1/(fΩ m²)", "methods_and_checks": ["Plane-wave DFT in VASP, for perfect, free-standing cuts through the crystal, relaxed in r²SCAN in their shortest repeat, and scaled to each other method's lattice. PBEsol+SOC has spin–orbit coupling. Sizes are nominal. The ballistic conductance counts the open channels at 300 K, and isn't a resistivity. It hasn't been checked against measurements."], "members": [{"member": "0.48 nm, of Re4", "r²SCAN": 1.47, "PBEsol": 1.54, "RPBE": 1.48, "PBEsol+SOC": 1.19}, {"member": "0.72 nm, of Re6", "r²SCAN": 1.33, "PBEsol": 1.36, "RPBE": 1.32, "PBEsol+SOC": 1.14}, {"member": "1.19 nm, of Re10", "r²SCAN": 1.11, "PBEsol": 1.15, "RPBE": 1.1, "PBEsol+SOC": 0.977}, {"member": "1.91 nm, of Re16", "r²SCAN": 1.02, "PBEsol": 1.04, "RPBE": 1.0, "PBEsol+SOC": 0.868}, {"member": "3.11 nm, of Re26", "r²SCAN": 0.955, "PBEsol": 0.978, "RPBE": 0.948, "PBEsol+SOC": 0.841}], "agreement": {"margin": 0.03, "all methods": {"on_each_member's_sign": {"agree": 5, "disagree": 0}, "on_each_pair's_order": {"agree": 9, "disagree": 0, "too_close_to_tell": 1}}, "PBEsol against r²SCAN": {"on_each_member's_sign": {"agree": 5, "disagree": 0}, "on_each_pair's_order": {"agree": 10, "disagree": 0}, "mean_difference": 0.0366, "mean_absolute_difference_as_percent_of_the_mean_size": 3.1, "mean_absolute_difference_in_changes_between_members_as_percent_of_their_mean_size": 8.7}, "RPBE against r²SCAN": {"on_each_member's_sign": {"agree": 5, "disagree": 0}, "on_each_pair's_order": {"agree": 10, "disagree": 0}, "mean_difference": -0.0074, "mean_absolute_difference_as_percent_of_the_mean_size": 1.0, "mean_absolute_difference_in_changes_between_members_as_percent_of_their_mean_size": 4.7}, "PBEsol+SOC against r²SCAN": {"on_each_member's_sign": {"agree": 5, "disagree": 0}, "on_each_pair's_order": {"agree": 9, "disagree": 0, "too_close_to_tell": 1}, "mean_difference": -0.174, "mean_absolute_difference_as_percent_of_the_mean_size": 14.8, "mean_absolute_difference_in_changes_between_members_as_percent_of_their_mean_size": 29.0}}}, {"quantity": "the ballistic conductance per area along [0001], in 1/(fΩ m²)", "methods_and_checks": ["Plane-wave DFT in VASP, for perfect, free-standing cuts through the crystal, relaxed in r²SCAN in their shortest repeat, and scaled to each other method's lattice. PBEsol+SOC has spin–orbit coupling. Sizes are nominal. The ballistic conductance counts the open channels at 300 K, and isn't a resistivity. It hasn't been checked against measurements."], "members": [{"member": "0.48 nm, of Re4", "r²SCAN": 1.13, "PBEsol": 1.16, "RPBE": 1.12, "PBEsol+SOC": 0.81}, {"member": "0.72 nm, of Re6", "r²SCAN": 1.05, "PBEsol": 1.1, "RPBE": 1.07, "PBEsol+SOC": 0.929}, {"member": "1.19 nm, of Re10", "r²SCAN": 1.06, "PBEsol": 1.06, "RPBE": 1.03, "PBEsol+SOC": 0.863}, {"member": "1.91 nm, of Re16", "r²SCAN": 1.04, "PBEsol": 1.07, "RPBE": 1.04, "PBEsol+SOC": 0.796}, {"member": "3.11 nm, of Re26", "r²SCAN": 1.08, "PBEsol": 1.09, "RPBE": 1.08, "PBEsol+SOC": 0.8}], "agreement": {"margin": 0.05, "all methods": {"on_each_member's_sign": {"agree": 5, "disagree": 0}, "on_each_pair's_order": {"agree": 0, "disagree": 2, "too_close_to_tell": 8}}, "PBEsol against r²SCAN": {"on_each_member's_sign": {"agree": 5, "disagree": 0}, "on_each_pair's_order": {"agree": 3, "disagree": 0, "too_close_to_tell": 7}, "mean_difference": 0.024, "mean_absolute_difference_as_percent_of_the_mean_size": 2.2, "mean_absolute_difference_in_changes_between_members_as_percent_of_their_mean_size": null}, "RPBE against r²SCAN": {"on_each_member's_sign": {"agree": 5, "disagree": 0}, "on_each_pair's_order": {"agree": 2, "disagree": 0, "too_close_to_tell": 8}, "mean_difference": -0.004, "mean_absolute_difference_as_percent_of_the_mean_size": 1.1, "mean_absolute_difference_in_changes_between_members_as_percent_of_their_mean_size": null}, "PBEsol+SOC against r²SCAN": {"on_each_member's_sign": {"agree": 5, "disagree": 0}, "on_each_pair's_order": {"agree": 0, "disagree": 2, "too_close_to_tell": 8}, "mean_difference": -0.232, "mean_absolute_difference_as_percent_of_the_mean_size": 21.7, "mean_absolute_difference_in_changes_between_members_as_percent_of_their_mean_size": null}}}, {"quantity": "the excess energy over the bulk and any surplus element, for the nominal surface, as a mean of both faces, in J/m²", "methods_and_checks": ["Plane-wave DFT in VASP, for perfect, free-standing cuts through the crystal, relaxed in r²SCAN in their shortest repeat, and scaled to each other method's lattice. PBEsol+SOC has spin–orbit coupling. Sizes are nominal. The ballistic conductance counts the open channels at 300 K, and isn't a resistivity. It hasn't been checked against measurements."], "members": [{"member": "0.48 nm, of Re4", "r²SCAN": 3.05, "PBEsol": 3.25, "RPBE": 2.68}, {"member": "0.72 nm, of Re6", "r²SCAN": 3.13, "PBEsol": 3.31, "RPBE": 2.75}, {"member": "1.19 nm, of Re10", "r²SCAN": 3.06, "PBEsol": 3.25, "RPBE": 2.69}, {"member": "1.91 nm, of Re16", "r²SCAN": 3.08, "PBEsol": 3.27, "RPBE": 2.71}, {"member": "3.11 nm, of Re26", "r²SCAN": 3.09, "PBEsol": 3.28, "RPBE": 2.72}], "agreement": {"margin": 0.03, "all methods": {"on_each_member's_sign": {"agree": 5, "disagree": 0}, "on_each_pair's_order": {"agree": 3, "disagree": 0, "too_close_to_tell": 7}}, "PBEsol against r²SCAN": {"on_each_member's_sign": {"agree": 5, "disagree": 0}, "on_each_pair's_order": {"agree": 3, "disagree": 0, "too_close_to_tell": 7}, "mean_difference": 0.19, "mean_absolute_difference_as_percent_of_the_mean_size": 6.2, "mean_absolute_difference_in_changes_between_members_as_percent_of_their_mean_size": 21.1}, "RPBE against r²SCAN": {"on_each_member's_sign": {"agree": 5, "disagree": 0}, "on_each_pair's_order": {"agree": 4, "disagree": 0, "too_close_to_tell": 6}, "mean_difference": -0.372, "mean_absolute_difference_as_percent_of_the_mean_size": 12.1, "mean_absolute_difference_in_changes_between_members_as_percent_of_their_mean_size": 10.5}}}]}